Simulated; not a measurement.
{"subject": "Segregation of Mo to the Σ7 (0001) twist boundary of Ru (hcp)", "series": ["Guests at the Σ7 (0001) twist boundary of Ru (hcp), in which the guest changes", "Mo at the grain boundaries of Ru (hcp), in which the boundary changes", "Mo at the Σ7 (0001) twist boundary of hcp metals, in which the host changes"], "method": "Plane-wave PAW r²SCAN, at a cutoff of 450 eV, with no spin–orbit coupling, zero-point energy or entropy. The periodic cell has 252 sites and one guest for every 1.33 nm² of the boundary, 12.4 Å from its images. Its size is fixed, and its second boundary, whose atoms are held, is 12.9 Å away. The learned potential PET-MAD proposed forms at the boundary from 21 starts. r²SCAN relaxed 6 of those forms, mostly the likeliest to be lowest. The perfect crystal, in a cell of 96 sites, was searched likewise. The starts had the guest both on sites and in holes, and an atom that it replaces goes to the perfect crystal. A guest beside a vacancy wasn't tried, and a large one may lie lower there. Relaxations ran to 0.015 eV/Å, looser than the program's default, on 4 k-points with a Gaussian smearing of 0.25 eV. Each energy is a single point on 20 k-points, at a smearing of 0.15 eV, with a search for lower electronic states, extrapolated to no smearing. In those the program solves a few k-points and interpolates to the rest, which isn't its default, and the search's trials take a coarser mesh. The other cells' meshes are about as dense. The other methods are such single points on r²SCAN's lowest structures, scaled to their own volume of Ru: PBEsol (360 eV, lengths × 0.9954) and RPBE (360 eV, lengths × 1.0116). Neighbours are an element's atoms up to 1.25 times as far as its nearest. A segregation energy is a form's energy less that of the guest's lowest form in the perfect crystal, so a negative one means that the boundary binds it. Whether the guest would dissolve or precipitate isn't tested.", "known_errors": "In our tests on 14 cases in metals, twice the area moved the lowest segregation energy by 0.04 eV on average (6% of the mean size, and at most 0.20 eV), and the change in the work of separation by 0.05 eV on average (5% of the mean size, and at most 0.39 eV). Harder searches on other potentials found a form over 0.05 eV lower, in the bulk or at the boundary, in none of 40 random cases, and on the faces in 1 of 40.", "lab_check": "This sort missed its lab check, of segregation energies in metals. Differences between guests' enthalpies in one metal were off by 0.43 eV, or 139% of their measured size. The median of three of our higher-energy boundaries stood for a polycrystal. Ours is the lowest site's energy at 0 K, while a measurement is made hot, and averages over many sites.", "clean_boundary": {"method": "r²SCAN", "crystal": "hcp", "sigma": 7, "disorientation_deg": 21.79, "energy_J_m2": 1.159, "excess_volume_A": 0.14, "work_of_separation_J_m2": 4.52, "roomiest_hole_radius_A": 1.98, "roomiest_hole_radius_in_the_bulk_A": 1.89, "repeat_in_coincidence_cells": 1, "found_by": "A search of 5,149 trials on interatomic potentials, ranked by the learned PET-MAD, varied the grains' slide, the boundary's number of atoms and its repeat, at the crystal's composition. r²SCAN relaxed the lowest candidates, and this is the lowest of those that ended soundly, or the simplest that ties with it. Another form lies within 3% of its energy."}, "in_the_perfect_crystal": [{"form": "in place of Ru", "r²SCAN": {"site_without_the_guest": {"neighbours": "12 Ru at a mean 2.67 Å", "Voronoi_volume_A3": 13.5}, "guest_to_neighbours_A": {"Ru": [2.65, 2.65, 2.65, 2.65, 2.65, 2.65, 2.72, 2.72, 2.72, 2.72, 2.72, 2.72]}, "guest_Voronoi_volume_A3": 13.7, "largest_move_of_the_host_A": 0.02, "guest_Bader_charge_e": 0.85}}], "at_the_boundary": [{"form": "in place of Ru, 1.1 Å from the plane", "such_places_per_nm2": 4.51, "r²SCAN": {"site_without_the_guest": {"neighbours": "12 Ru at a mean 2.69 Å", "Voronoi_volume_A3": 13.8}, "guest_to_neighbours_A": {"Ru": [2.66, 2.66, 2.66, 2.68, 2.68, 2.68, 2.73, 2.73, 2.73, 2.74, 2.74, 2.74]}, "guest_Voronoi_volume_A3": 13.9, "largest_move_of_the_host_A": 0.02, "guest_Bader_charge_e": 0.81, "segregation_energy_eV": -0.14}}, {"form": "in place of Ru, 1.2 Å from the plane", "such_places_per_nm2": 13.54, "r²SCAN": {"site_without_the_guest": {"neighbours": "12 Ru at a mean 2.71 Å", "Voronoi_volume_A3": 14.0}, "guest_to_neighbours_A": {"Ru": [2.59, 2.65, 2.65, 2.66, 2.66, 2.68, 2.71, 2.73, 2.74, 2.74, 2.78, 3.11]}, "guest_Voronoi_volume_A3": 14.1, "largest_move_of_the_host_A": 0.04, "guest_Bader_charge_e": 0.83, "segregation_energy_eV": -0.14}}, {"form": "in place of Ru, 1.2 Å from the plane (the roomiest site)", "such_places_per_nm2": 13.54, "r²SCAN": {"site_without_the_guest": {"neighbours": "10 Ru at a mean 2.65 Å", "Voronoi_volume_A3": 14.1}, "guest_to_neighbours_A": {"Ru": [2.47, 2.59, 2.61, 2.62, 2.63, 2.7, 2.76, 2.77, 2.79, 2.8, 3.03]}, "guest_Voronoi_volume_A3": 14.3, "largest_move_of_the_host_A": 0.05, "guest_Bader_charge_e": 0.82, "segregation_energy_eV": -0.12}}, {"form": "in place of Ru, 3.3 Å from the plane", "such_places_per_nm2": 13.54, "r²SCAN": {"site_without_the_guest": {"neighbours": "12 Ru at a mean 2.66 Å", "Voronoi_volume_A3": 13.4}, "guest_to_neighbours_A": {"Ru": [2.59, 2.63, 2.65, 2.65, 2.67, 2.67, 2.7, 2.71, 2.71, 2.71, 2.71, 2.75]}, "guest_Voronoi_volume_A3": 13.6, "largest_move_of_the_host_A": 0.02, "guest_Bader_charge_e": 0.87, "segregation_energy_eV": -0.09}}, {"form": "in place of Ru, 3.3 Å from the plane (the tightest site)", "such_places_per_nm2": 4.51, "r²SCAN": {"site_without_the_guest": {"neighbours": "12 Ru at a mean 2.66 Å", "Voronoi_volume_A3": 13.3}, "guest_to_neighbours_A": {"Ru": [2.62, 2.62, 2.62, 2.65, 2.65, 2.65, 2.7, 2.7, 2.7, 2.71, 2.71, 2.71]}, "guest_Voronoi_volume_A3": 13.5, "largest_move_of_the_host_A": 0.02, "guest_Bader_charge_e": 0.87, "segregation_energy_eV": -0.05}}, {"form": "in place of Ru, 3.2 Å from the plane", "such_places_per_nm2": 13.54, "r²SCAN": {"site_without_the_guest": {"neighbours": "12 Ru at a mean 2.67 Å", "Voronoi_volume_A3": 13.4}, "guest_to_neighbours_A": {"Ru": [2.57, 2.61, 2.64, 2.67, 2.67, 2.68, 2.7, 2.71, 2.71, 2.72, 2.72, 2.74]}, "guest_Voronoi_volume_A3": 13.6, "largest_move_of_the_host_A": 0.03, "guest_Bader_charge_e": 0.87, "segregation_energy_eV": -0.05}}], "lowest_form": {"segregation_energy_eV": {"r²SCAN": -0.14, "PBEsol": -0.14, "RPBE": -0.12}, "agreement": "The methods agree on the sign. In r²SCAN, PBEsol and RPBE the boundary binds the guest. They span 0.02 eV, or 14% of the largest."}, "cohesion": {"method": "The cell is parted at the weakest cut that was found for the clean boundary (others may be as weak) by 13 Å of vacuum, with a dipole correction, and relaxed. The change in the work of separation is the guest's energy on the faces less that in its lowest form at the boundary (Rice and Wang's measure), so a positive one strengthens it and a negative one embrittles it. This is ideal brittle parting, with no plasticity, and it matters only as far as the guest gathers there. r²SCAN relaxed 2 of the potential's forms on the faces.", "lab_check": "This sort passed its lab check, of the sign of a guest's effect on cohesion in metals. Most of those measurements are loose, and the size of the change is unchecked.", "with_the_guest_in_its_lowest_form_on_or_just_under_either_face": {"form": "in place of Ru, 2.0 Å beneath the outermost plane of a face", "r²SCAN": {"site_without_the_guest": {"neighbours": "12 Ru at a mean 2.66 Å", "Voronoi_volume_A3": 13.2}, "guest_to_neighbours_A": {"Ru": [2.57, 2.57, 2.57, 2.68, 2.68, 2.68, 2.71, 2.71, 2.71, 2.71, 2.71, 2.71]}, "guest_Voronoi_volume_A3": 13.4, "largest_move_of_the_host_A": 0.02, "guest_Bader_charge_e": 0.92, "change_in_work_function_eV": -0.03, "segregation_energy_eV": -0.39}, "change_in_work_of_separation_eV_per_guest": {"r²SCAN": -0.25, "PBEsol": -0.22, "RPBE": -0.23}, "at_this_coverage": {"r²SCAN": {"J_m2": -0.03, "percent_of_the_clean_work": -0.7}}, "agreement": "The methods agree on the sign. In r²SCAN, PBEsol and RPBE it lowers the work of separation of the boundary. They span 0.03 eV, or 12% of the largest."}, "with_the_guest_left_where_that_cut_finds_it": {"form": "in place of Ru, in the outermost plane of a face", "r²SCAN": {"site_without_the_guest": {"neighbours": "9 Ru at a mean 2.66 Å"}, "guest_to_neighbours_A": {"Ru": [2.57, 2.57, 2.57, 2.73, 2.73, 2.73, 2.73, 2.73, 2.73]}, "largest_move_of_the_host_A": 0.04, "guest_Bader_charge_e": 0.71, "change_in_work_function_eV": -0.01, "segregation_energy_eV": -0.1}, "change_in_work_of_separation_eV_per_guest": {"r²SCAN": 0.04, "PBEsol": 0.03, "RPBE": 0.09}, "at_this_coverage": {"r²SCAN": {"J_m2": 0.0, "percent_of_the_clean_work": 0.1}}, "agreement": "In RPBE it raises the work of this parting, which isn't the easiest. In r²SCAN and PBEsol the value is within 0.05 eV of zero. They span 0.06 eV, or 67% of the largest."}}, "structure": {"about": "The lowest form at the boundary, relaxed in r²SCAN, in Å, from the guest outwards. The boundary is normal to z.", "cell": [[12.392, 0.0, 0.0], [-6.196, 10.732, 0.0], [0.0, 0.0, 25.844]], "atoms": "Mo 0.00 0.00 0.00; Ru 0.92 -2.49 -0.09; Ru 1.70 2.05 -0.09; Ru -2.62 0.45 -0.09; Ru -1.18 1.03 -2.18; Ru 1.48 0.50 -2.18; Ru -0.30 -1.53 -2.18; Ru 2.68 -0.53 -0.07; Ru -0.88 2.58 -0.07; Ru -1.80 -2.05 -0.07; Ru -0.28 1.54 2.25; Ru -1.19 -1.02 2.25; Ru 1.48 -0.53 2.25; Ru 0.58 3.08 -2.17; Ru 2.38 -2.04 -2.17; Ru -2.96 -1.04 -2.17; Ru -2.97 1.09 2.27; Ru 2.44 2.03 2.27; Ru 0.54 -3.13 2.27; Ru 0.00 0.00 -4.28; Ru 0.00 0.00 4.37; Ru -3.76 -1.55 2.26; Ru -3.82 1.53 -2.18; Ru 3.24 2.54 -2.18; Ru 0.54 4.03 2.27; Ru 0.58 -4.07 -2.18; Ru 3.22 -2.49 2.27; Ru -2.06 3.58 2.17; Ru -2.06 -3.58 2.17; Ru 4.13 0.00 2.17; Ru 4.41 1.53 -0.08; Ru -3.53 3.06 -0.08; Ru -0.88 -4.59 -0.08; Ru -2.06 3.58 -2.22; Ru -2.06 -3.58 -2.22; Ru 4.13 0.00 -2.22; Ru 0.91 4.67 -0.10; Ru 3.59 -3.13 -0.10; Ru -4.50 -1.55 -0.10; Ru 2.66 -0.51 -4.31; Ru -1.77 -2.04 -4.31; Ru -0.88 2.56 -4.31; Ru -2.66 0.50 -4.32; Ru 0.89 -2.55 -4.32; Ru 1.76 2.05 -4.32; Ru -2.65 -0.49 4.34; Ru 0.90 2.54 4.34; Ru 1.75 -2.05 4.34; Ru -1.76 2.05 4.35; Ru -0.89 -2.56 4.35; Ru 2.66 0.50 4.35; Ru 1.70 -5.13 -0.11; Ru 3.60 4.04 -0.11; Ru -5.30 1.09 -0.11; Ru 5.32 -1.01 -0.08; Ru -3.53 -4.11 -0.08; Ru -1.79 5.11 -0.08; Ru 5.03 -2.55 -2.18; Ru 2.38 5.11 -2.18; Ru -5.62 -0.49 -2.18; Ru 3.23 -4.62 -2.18; Ru -4.73 3.05 2.24; Ru -5.64 0.46 2.27; Ru 3.23 4.66 2.27; Ru 2.43 -5.12 2.27; Ru 4.43 1.53 -4.30; Ru -0.89 -4.60 -4.30; Ru -3.54 3.07 -4.30; Ru 3.54 -3.07 -4.31; Ru 0.89 4.60 -4.31; Ru -4.43 -1.53 -4.31; Ru -0.89 4.60 4.34; Ru -3.54 -3.08 4.34; Ru 4.44 -1.53 4.34; Ru -4.44 1.53 4.34; Ru 3.56 3.08 4.34; Ru 0.90 -4.62 4.34; Ru -4.72 4.08 -2.18; Ru -1.18 1.02 -6.46; Ru -0.29 -1.53 -6.46; Ru 1.48 0.51 -6.46; Ru -1.18 -1.02 6.46; Ru -0.29 1.53 6.46; Ru 1.48 -0.51 6.46; Ru 5.92 -2.05 2.24; Ru 5.31 -1.02 -4.30; Ru -1.77 5.11 -4.30; Ru -3.54 -4.09 -4.30; Ru 3.54 4.08 -4.31; Ru 1.76 -5.11 -4.31; Ru -5.31 1.03 -4.31; Ru -5.30 -1.04 4.34; Ru -3.54 4.08 4.34; Ru 1.75 5.11 4.34; Ru -1.76 -5.11 4.34; Ru 3.55 -4.07 4.34; Ru 5.31 1.02 4.34; Ru 6.20 -3.58 -0.01; Ru -6.20 3.58 -0.02; Ru 5.01 -4.59 2.24; Ru -6.50 2.05 -2.18; Ru -2.95 -1.03 -6.45; Ru 0.59 3.07 -6.45; Ru 2.37 -2.04 -6.45; Ru -2.95 1.03 6.47; Ru 2.37 2.04 6.47; Ru 0.59 -3.07 6.47; Ru -3.83 1.53 -6.45; Ru -2.06 3.58 6.45; Ru 0.59 -4.08 -6.45; Ru 3.24 2.55 -6.45; Ru -2.06 -3.58 6.45; Ru 4.13 0.00 6.45; Ru -3.83 -1.54 6.48; Ru 0.59 4.08 6.48; Ru 3.25 -2.55 6.48; Ru -2.06 3.58 -6.48; Ru -2.06 -3.58 -6.48; Ru 4.13 0.00 -6.48; Ru 5.89 -5.10 -2.18; Ru -7.38 2.57 2.24; Ru 6.20 -3.58 -4.28; Ru -6.20 3.58 -4.29; Ru -6.19 3.58 4.38; Ru 6.20 -3.58 4.38; Ru 0.00 0.00 -8.54; Ru -6.47 5.11 2.24; Ru 7.67 -3.08 -2.18; Ru -5.61 -0.51 -6.45; Ru 2.37 5.11 -6.45; Ru 3.24 -4.61 -6.45; Ru -4.72 3.07 6.46; Ru 5.02 -2.56 -6.46; Ru -5.61 0.50 6.47; Ru 3.24 4.60 6.47; Ru 2.37 -5.11 6.47; Ru 0.00 0.00 8.64; Ru -7.36 4.60 -2.18; Ru 7.67 -4.10 2.24; Ru -4.72 4.09 -6.46; Ru 5.90 -2.05 6.46; Ru -2.64 0.49 -8.59; Ru 0.90 -2.54 -8.59; Ru 1.75 2.04 -8.59; Ru -1.76 -2.05 -8.58; Ru -0.89 2.55 -8.59; Ru 2.66 -0.50 -8.59; Ru -2.65 -0.51 8.61; Ru 0.89 2.55 8.61; Ru 1.77 -2.05 8.61; Ru -1.77 2.04 8.62; Ru -0.89 -2.56 8.62; Ru 2.66 0.51 8.62; Ru -6.49 2.05 -6.46; Ru 5.02 -4.60 6.46; Ru -3.54 3.08 -8.59; Ru 4.43 1.53 -8.59; Ru -0.89 -4.60 -8.59; Ru -4.44 -1.53 -8.59; Ru 0.89 4.62 -8.59; Ru 3.55 -3.08 -8.59; Ru -4.43 1.53 8.61; Ru 0.89 -4.61 8.61; Ru 3.55 3.07 8.61; Ru -3.54 -3.07 8.62; Ru -0.89 4.60 8.62; Ru 4.43 -1.53 8.62; Ru -7.37 2.55 6.46; Ru 5.90 -5.11 -6.46; Ru -1.76 5.10 -8.58; Ru -3.54 -4.08 -8.59; Ru 5.30 -1.03 -8.59; Ru -5.30 1.04 -8.59; Ru 1.75 -5.11 -8.59; Ru 3.55 4.07 -8.59; Ru -5.31 -1.03 8.61; Ru 1.77 5.11 8.61; Ru 3.55 -4.08 8.61; Ru -3.54 4.09 8.62; Ru -1.77 -5.11 8.62; Ru 5.31 1.02 8.62; Ru -6.49 5.11 6.46; Ru 7.67 -3.07 -6.46; Ru -1.19 1.01 -10.69; Ru -0.28 -1.53 -10.69; Ru 1.47 0.52 -10.69; Ru -7.37 4.60 -6.46; Ru 7.67 -4.09 6.46; Ru -0.30 1.53 10.75; Ru 1.47 -0.50 10.75; Ru -1.17 -1.03 10.75; Ru -2.97 -1.09 -10.66; Ru 0.54 3.12 -10.66; Ru 2.43 -2.03 -10.66; Ru -6.20 3.58 -8.54; Ru 6.20 -3.58 -8.54; Ru -2.96 1.04 10.75; Ru 2.38 2.04 10.75; Ru 0.58 -3.08 10.75; Ru -6.19 3.58 8.64; Ru 6.20 -3.58 8.64; Ru -3.76 1.55 -10.66; Ru 0.54 -4.04 -10.66; Ru 3.22 2.49 -10.66; Ru -2.06 3.58 10.71; Ru -2.06 -3.58 10.71; Ru 4.13 0.00 10.71; Ru 0.58 4.07 10.75; Ru -3.81 -1.54 10.75; Ru 3.24 -2.54 10.75; Ru -2.06 3.58 -10.75; Ru -2.06 -3.58 -10.75; Ru 4.13 0.00 -10.75; Ru -5.65 -0.46 -10.66; Ru 2.43 5.12 -10.66; Ru 3.22 -4.67 -10.66; Ru 5.01 -2.57 -10.69; Ru -4.72 3.07 10.75; Ru -5.62 0.49 10.75; Ru 3.24 4.62 10.75; Ru 2.38 -5.11 10.75; Ru -4.73 4.10 -10.69; Ru 5.89 -2.05 10.75; Ru -6.47 2.05 -10.69; Ru 5.03 -4.60 10.75; Ru 0.00 0.00 12.91; Ru -2.61 -0.46 12.82; Ru 0.91 2.49 12.82; Ru 1.70 -2.03 12.82; Ru -1.79 2.05 12.85; Ru -0.88 -2.57 12.85; Ru 2.67 0.52 12.85; Ru 5.92 -5.11 -10.69; Ru -7.37 2.55 10.75; Ru 7.66 -3.05 -10.69; Ru -6.50 5.10 10.75; Ru -3.53 -3.05 12.85; Ru -0.88 4.58 12.85; Ru 4.41 -1.53 12.85; Ru -4.49 1.55 12.82; Ru 3.59 3.12 12.82; Ru 0.91 -4.67 12.82; Ru -7.38 4.58 -10.69; Ru 7.67 -4.08 10.75; Ru -5.29 -1.09 12.82; Ru 1.70 5.12 12.82; Ru 3.59 -4.04 12.82; Ru -3.53 4.10 12.85; Ru -1.79 -5.11 12.85; Ru 5.32 1.01 12.85; Ru -6.19 3.58 12.91; Ru 6.20 -3.58 12.91"}, "run_times": ["relaxations with the learned potential PET-MAD, which propose the guest's sites, 3 runs (96 to 252 atoms): 136 to 669 s each on 16 vCPUs (AMD EPYC).", "r²SCAN relaxation, 4 runs (96 to 97 atoms): 79 to 245 s each on 8 vCPUs (AMD EPYC).", "r²SCAN single point, with a search for lower electronic states, in the DFT code, 2 runs (96 atoms): 659 to 853 s each on 8 vCPUs (AMD EPYC).", "PBEsol stresses of the perfect crystal, for its lattice, in the DFT code (2 atoms): 13 s on 16 vCPUs (AMD EPYC).", "PBEsol single point, with a search for lower electronic states, in the DFT code, 2 runs (96 atoms): 295 to 467 s each on 8 vCPUs (AMD EPYC).", "RPBE stresses of the perfect crystal, for its lattice, in the DFT code (2 atoms): 13 s on 16 vCPUs (AMD EPYC).", "RPBE single point, with a search for lower electronic states, in the DFT code, 2 runs (96 atoms): 255 to 448 s each on 8 vCPUs (AMD EPYC).", "r²SCAN relaxation (252 atoms): 683 s on 16 vCPUs (AMD EPYC).", "r²SCAN relaxation, 11 runs (252 atoms): 16 to 29 s each on one H200.", "r²SCAN single point, with a search for lower electronic states, in the DFT code (252 atoms): 1,792 s on 32 vCPUs (AMD EPYC).", "r²SCAN single point, with a search for lower electronic states, in the DFT code, 9 runs (252 atoms): 81 to 132 s each on one H200.", "PBEsol single point, with a search for lower electronic states, in the DFT code, 5 runs (252 atoms): 40 to 59 s each on one H200.", "RPBE single point, with a search for lower electronic states, in the DFT code, 5 runs (252 atoms): 42 to 59 s each on one H200."]}